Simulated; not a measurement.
{"material": "P4/mmm NbRu(111) on Pnma LaAsTe(001)", "family": "metals on semiconductors and insulators", "design": {"substrate": "LaAsTe", "film": "NbRu", "fit": 1}, "method": "One abrupt interface between two stoichiometric slabs in vacuum, at 0 K, with the film strained to the substrate. Indices are on the axes of each space group's standard setting. Each crystal was relaxed beforehand in r²SCAN+rVV10 in VASP. The learned potential PET-MAD ranked its faces and endings, and with D3 chose the arrangement, and but for magnetic metals and some other magnets set the film's thinning and inner displacements and each slab's far face, which DFT holds as they are. r²SCAN+rVV10 in our DFT code (PAW, 480 eV, dipole correction) relaxed up to 6 Å on each side of the interface, and the same atoms of each slab alone, for up to three pairs of endings. The values are those of the pair with the highest work of separation less the cost of its two cuts, which is the potential's less what the bare slabs gain in DFT. Band edges are those of the unstrained bulk crystals in HSE06, plus any spin–orbit shift from r²SCAN in VASP, lined up by the atoms' potentials in each slab's middle, and followed to the interface along any field there.", "check_against_measurements": {"summary": "The barriers were compared with published measurements on 249 pairs, whatever face was measured and with a pair's two barriers related by its measured gap, and were 0.45 eV off for electrons and 0.53 for holes (root mean square), with the largest misses on wide gaps. Their differences between two substrates under one metal beat predicting none, though for electrons only narrowly without the gaps of over 5 eV, but those between two metals on one substrate didn't: they were 0.44 eV off against 0.38, though 70% of those measured at 0.2 eV or more had the right sign. The works were compared with those of 62 pairs, mostly from liquid drops on ceramics or glass and then raised by 28% (the median by which the solid metals' calculated surface energies exceed their liquids' measured surface tensions), and were 0.76 J/m² too high on average, most of all on nitrides, SiC and diamond, and their differences were worse than predicting none (1.04 against 0.54 J/m²). The dipole is unchecked. Where two metals' barriers were calculated to differ by 0.65 eV or more, the measured difference was typically a third of that, so a ranking of metals is the calculation's, and may not hold in real contacts. The 25 electron barriers that were calculated at 0.6 eV or less, with 1.5 eV or more for holes, were 0.5 eV too low on average. About a fifth of the library was added after this comparison: most of its magnets, ordered alloys and semimetals, every crystal of over 24 atoms, and those with Pr, Nd or a noble gas. Eleven electron barriers with those metals, seven of them Cr's, were then 0.77 eV off, or 0.43 without Cr on BN, which was 2.2 eV too low. Three more were stopped unfinished.", "properties": {"electron barrier": {"bar": "missed, with an error in a change of substrate of 0.63 eV, against a bar of 0.40 and 1.31 for predicting no change", "least_change_taken_as_resolved": "0.65 eV"}, "hole barrier": {"bar": "missed, with an error in a change of substrate of 0.80 eV, against a bar of 0.40 and 1.71 for predicting no change", "least_change_taken_as_resolved": "0.8 eV"}}, "failed": {"a barrier's change between two metals on one substrate": "an error of 0.44 eV, against a bar of 0.40 and 0.38 for predicting no change", "work of separation": "an error in a change of 1.04 J/m², against a bar of 0.45 and 0.54 for predicting no change"}}, "known_limit": "Against measurements of liquid metals on crystals with a gap, this method's works of separation did worse than predicting no change. They are those of ideal, clean faces, and can be many times the measured ones, above all on diamond, SiC and nitrides.", "warnings": ["Spin–orbit coupling may close or invert LaAsTe's gap, which these edges don't allow for, so they may be out by a few tenths of an eV.", "Nothing tests how far the two crystals would react in time, or whether this interface could be grown. Other faces, endings or oxygen contents can give very different values."], "caution": "Some of these results are doubtful; see the notes after them.", "substrate": {"formula": "LaAsTe", "space_group": "Pnma", "lattice_lengths_A": [7.898, 4.183, 10.36], "face": "(001)", "cells_in_the_ending": 1, "outer_planes_before_relaxing": "LaTe, As at 1.2 Å, As at 2.0 Å", "on_the_relaxed_bare_face": "each element's outermost atom lies at a depth of 0.0 Å for Te, 0.5 Å for La and 1.2 Å for As", "hse06_gap_eV": 0.46, "r2scan_rvv10_gap_without_spin_orbit_coupling_eV": 0.27, "spin_orbit_coupling_included": true, "bare_ionisation_energy_eV": 4.17, "bare_electron_affinity_eV": 3.72}, "film": {"formula": "NbRu", "space_group": "P4/mmm", "lattice_lengths_A": [3.039, 3.039, 3.399], "face": "(111)", "cells_in_the_ending": 1, "outer_planes_before_relaxing": "Ru, Nb at 0.9 Å, Ru at 1.8 Å, Nb at 2.7 Å", "on_the_relaxed_bare_face": "each element's outermost atom lies at a depth of 0.0 Å for Ru and 0.5 Å for Nb", "note": "The lattice lengths are the unstrained crystal's, and the bare levels the strained film's.", "bare_work_function_eV": 4.48}, "fit": "2 cells of NbRu(111) on 1 of LaAsTe(001), with [1-10] along [010], in 33.0 Å² and 58 atoms; the film is strained by −1.8% and −2.6% in the plane and +3.3% along its normal", "values": {"electron_barrier_eV": 0.03, "hole_barrier_eV": 0.42, "work_of_separation_J_per_m2": 2.57, "shortest_distance_across_A": 2.72, "interface_dipole_eV": 0.73}, "standard_errors": {"electron_barrier_eV": 0.2, "hole_barrier_eV": 0.2, "interface_dipole_eV": 0.2}, "definitions": {"electron_barrier_eV": "The substrate's conduction edge less the Fermi level.", "hole_barrier_eV": "The Fermi level less the substrate's valence edge.", "work_of_separation_J_per_m2": "The energy to part the interface into two relaxed slabs, with the film still strained.", "shortest_distance_across_A": "The shortest distance between an atom of the substrate and one of the film.", "interface_dipole_eV": "How far joining raises the film's levels against the substrate's, from where a common vacuum level puts them.", "standard_errors": "Rough allowances for tied endings, a field in a slab, charge in r²SCAN's bands or a semimetal's gap on the k-mesh. They aren't statistical, and leave out the method's own error."}, "search": ["the learned potential PET-MAD, with D3's dispersion, relaxed 32 placings of 2 pairs of endings, and has a work of separation of 2.67 J/m² for this one", "LaAsTe ends, before relaxing and in one cell of its face, in LaTe, As at 1.2 Å, As at 2.0 Å", "NbRu ends, before relaxing and in one cell of its face, in Ru, Nb at 0.9 Å, Ru at 1.8 Å, Nb at 2.7 Å"], "other_endings": ["in the same DFT with NbRu ending in Nb, Ru at 0.9 Å, Nb at 1.8 Å, Ru at 2.7 Å, which ranks 0.53 J/m² behind: electron barrier −0.13 eV, hole barrier 0.59 eV, dipole −0.48 eV and work of separation 2.05 J/m², with a bare work function of 3.11 eV for NbRu and Nb–Te nearest across (its joined cell's furthest atom, of Nb, moved 0.92 Å; less sure, for charge in r²SCAN's own bands and a negative barrier)"], "bonding": "shortest distance across 2.72 Å (Ru–Te, the film's atom first); contacts within 1.17 times their covalent radii and 0.7 Å of both atoms' shortest: Ru–Te 6.1 per nm² at 2.72 Å, Nb–Te 3.0 per nm² at 2.90 Å, Nb–As 3.0 per nm² at 3.09 Å, Ru–La 12.1 per nm² at 3.21–3.64 Å, Nb–La 9.1 per nm² at 3.55–3.69 Å", "structure": {"cell_A": [[4.183, 0.0, 0.0], [0.0, 7.898, 0.0], [0.0, 0.0, 51.2]], "symbols": "La Te As As Te La La Te As As Te La La Te As As Te La La Te As As Te La La Te As As Te La Nb Ru Nb Ru Nb Ru Nb Ru Nb Ru Nb Ru Nb Ru Nb Ru Nb Ru Nb Ru Nb Ru Nb Ru Nb Ru Nb Ru", "substrate_atoms": 30, "positions_from_the_learned_potential_A": [[3.15, 5.45, 7.46], [1.05, 3.26, 6.87], [3.14, 0.6, 8.09], [1.05, 7.23, 9.0], [3.14, 4.53, 10.4], [1.05, 2.13, 10.15], [1.05, 6.13, 12.22], [3.14, 0.73, 12.27], [1.05, 3.25, 13.43], [3.14, 4.65, 14.23], [1.05, 7.17, 15.39], [3.14, 1.76, 15.45], [3.14, 5.71, 17.4], [1.05, 3.22, 17.45], [3.14, 0.7, 18.61], [1.05, 7.2, 19.41], [3.14, 4.68, 20.57], [1.05, 2.18, 20.63], [1.05, 6.13, 22.58], [3.14, 0.73, 22.63], [1.05, 3.25, 23.79], [3.14, 4.65, 24.59], [1.05, 7.17, 25.75], [3.14, 1.76, 25.81], [3.14, 5.72, 27.73], [1.05, 3.3, 27.73], [3.14, 0.54, 29.05], [1.05, 7.15, 29.9], [3.14, 4.81, 30.97], [1.05, 2.16, 30.72], [3.14, 2.96, 44.33], [3.14, 0.29, 43.49], [1.05, 1.61, 42.77], [1.04, 6.88, 41.77], [3.14, 0.36, 40.76], [1.04, 1.7, 39.9], [1.05, 7.03, 38.9], [3.14, 0.54, 37.96], [1.04, 1.88, 37.09], [1.04, 7.24, 36.01], [3.14, 0.55, 35.11], [1.05, 1.95, 34.36], [1.05, 7.19, 32.89], [3.14, 0.7, 32.62], [1.05, 6.91, 44.33], [1.04, 4.24, 43.49], [3.14, 5.56, 42.77], [3.14, 2.93, 41.77], [1.04, 4.31, 40.76], [3.14, 5.65, 39.9], [3.14, 3.08, 38.9], [1.05, 4.49, 37.96], [3.14, 5.87, 37.1], [3.14, 3.23, 36.1], [1.05, 4.61, 35.22], [3.14, 5.91, 34.34], [3.14, 3.2, 33.33], [1.05, 4.65, 32.69]], "relaxed_positions_A": [[3.15, 5.45, 7.46], [1.05, 3.26, 6.87], [3.14, 0.6, 8.09], [1.05, 7.23, 9.0], [3.14, 4.53, 10.4], [1.05, 2.13, 10.15], [1.05, 6.13, 12.22], [3.14, 0.73, 12.27], [1.05, 3.25, 13.43], [3.14, 4.65, 14.23], [1.05, 7.17, 15.39], [3.14, 1.76, 15.45], [3.14, 5.71, 17.4], [1.05, 3.22, 17.45], [3.14, 0.7, 18.61], [1.05, 7.2, 19.41], [3.14, 4.68, 20.57], [1.05, 2.18, 20.63], [1.05, 6.13, 22.58], [3.14, 0.73, 22.63], [1.05, 3.25, 23.79], [3.14, 4.65, 24.59], [1.05, 7.17, 25.75], [3.14, 1.76, 25.81], [3.14, 5.72, 27.74], [1.05, 3.31, 27.7], [3.14, 0.55, 29.0], [1.05, 7.2, 29.92], [3.14, 4.84, 30.99], [1.05, 2.18, 30.71], [3.14, 2.72, 44.38], [3.14, 0.05, 43.53], [1.05, 1.37, 42.82], [1.04, 6.64, 41.82], [3.14, 0.12, 40.81], [1.04, 1.46, 39.95], [1.05, 6.79, 38.95], [3.14, 0.3, 38.01], [1.05, 1.76, 37.09], [1.05, 7.22, 36.03], [3.14, 0.53, 35.14], [1.05, 1.94, 34.34], [1.05, 7.19, 33.01], [3.14, 0.73, 32.66], [1.05, 6.67, 44.38], [1.04, 4.0, 43.53], [3.14, 5.32, 42.82], [3.14, 2.69, 41.82], [1.04, 4.07, 40.81], [3.14, 5.41, 39.95], [3.14, 2.84, 38.95], [1.05, 4.25, 38.01], [3.14, 5.76, 37.09], [3.14, 3.14, 36.14], [1.05, 4.59, 35.31], [3.14, 5.9, 34.34], [3.14, 3.21, 33.39], [1.05, 4.69, 32.73]], "largest_force_eV_per_A": 0.05}, "notes_on_the_results": {"warnings": ["The Fermi level has reached r²SCAN's own conduction band, whose carriers hold it back, so the barriers are less sure. The edges are read just behind the relaxed atoms."]}, "run_times": ["structure search with the learned potential PET-MAD and D3 (58 atoms): 176 s on 16 vCPUs (AMD EPYC).", "r²SCAN+rVV10 potentials and edges of a bulk crystal in our DFT code (12 atoms): 10 s on 16 vCPUs (Intel Xeon).", "HSE06 band edges of a bulk crystal in our DFT code (12 atoms): 24 s on 16 vCPUs (AMD EPYC).", "r²SCAN+rVV10 relaxation of a slab in our DFT code, 5 runs (28 to 58 atoms): 42 to 271 s each on 16 vCPUs (AMD EPYC, Intel Xeon).", "r²SCAN+rVV10 single point of a slab in our DFT code, 5 runs (28 to 58 atoms): 24 to 141 s each on 16 vCPUs (AMD EPYC, Intel Xeon)."]}